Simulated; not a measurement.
{"reaction": "CoCp(CO) + H2 → CoH2Cp(CO)", "what": "Oxidative addition in the gas: the metal inserts into the H–H bond of H2.", "abbreviations": {"Cp": "cyclopentadienyl, C5H5"}, "about": "One reaction of two uncharged molecules in the gas. The first is a precursor for atomic layer or chemical vapour deposition, a fragment of one or the product of its earlier exchanges, and the other a co-reactant, etchant, by-product or radical that it may meet. Such reactions run where doses overlap, and are only analogues of those on a surface. The reaction was listed by rule, so the same pair may react faster in another way, and its molecules may never have been made. Each is taken as a monomer, though some, such as BH3 and many of Al's, dimerise. Formulas show which atoms are joined, and no multiple bonds.", "method": {"program": "PySCF 2.15.1, in Gaussian basis sets with density fitting. Elements beyond Kr have scalar-relativistic core potentials, and lighter ones no relativity.", "search": "The learned potential OrbMol-v2 searched each molecule's shapes, conformers and spins. It sought the path from random guesses with the bonds half made, and by drawing the free molecules together, and followed each saddle down on both sides. Isomers of one complex are taken to interconvert freely.", "structures": "The lowest few forms of each molecule and the lowest path's saddles were relaxed in ωB97X-D3(BJ), in def2-TZVP with def2-SVP on C and H. So were that path's intermediates, and the reactants' complex and the deepest one where the potential binds them by over 34 kJ/mol, in one whole spin. That functional also gave the harmonic vibrations (by finite differences), the dipoles, the Mayer bond orders and the Hirshfeld charges, whose free atoms are spherical, spin-restricted Hartree–Fock ones.", "energies": "Single points on those structures in def2-TZVPD, with no counterpoise correction. ωB97M-V is the main method, and each molecule has the spin that is lowest in it. Open shells are unrestricted, and so is a singlet saddle, pair's complex or molecule with a partly filled d shell, where ωB97X-D3(BJ) finds that lower. Those states were tested for stability only in that functional, from which the others start. The d⁰ molecules of Cr, Ru and Os were tested too, unless a doubt says otherwise, but are taken as open shells only where all four functionals prefer that by 8 kJ/mol or more, since exact exchange favours it. Other singlet molecules are restricted and untested. r²SCAN has no exact exchange, and usually puts barriers too low. Spin–orbit coupling is left out, but for the levels of free O, OH and halogen atoms, which are from separate first-order PBE0 runs in our DFT code.", "CCSD(T)": "On restricted Hartree–Fock orbitals with a frozen core, in def2-TZVPP, plus MP2's change on going to def2-QZVPP. It isn't extrapolated to a complete basis. Transition metals' outer s and p shells, and the d shells of Ga to Br and In to I, are correlated in these valence bases with no counterpoise correction, which overbinds their saddles and complexes (by up to 26 kJ/mol, or 39%, in a few tests in MP2).", "thermal_terms": "Ideal gases at 1 bar, of rigid rotors with unscaled harmonic vibrations, each in one conformer. The entropy of modes under about 100 cm⁻¹ is damped by Grimme's formula. All the methods share these terms.", "rates": "Transition-state theory from the free reactants over each saddle, with Eckart's tunnelling. That is in series with their meeting, as hard spheres 5 Å across, and with the products' parting, by detailed balance with such a meeting (or for a single product, with its falling apart at kT/h). They're forward rates, in the limit of high pressure, with any complex in a steady state. An error of 10 kJ/mol changes one eightfold at 300 °C. The shared entropies' error can be tenfold too, and isn't in the spread."}, "known_errors": ["Against measurements on small molecules, ωB97M-V missed three of our five marks. Its reaction enthalpies are off by 7 kJ/mol on average (8%) in 27 cases with no transition metal, which passed, and by 20 (24%) in 14 with one, which missed. Its 16 rates of abstraction are off threefold on average, which passed. Its 12 other rates are off twentyfold, and their changes between like cases by 106%, which missed. The worst are its only two of transition metals: Ti(NMe2)4 with NH3 is ten million times too slow, for no known reason, and Fe(CO)4 with H2, which changes spin, 20,000 times too fast. Its 20 activation energies are off by 7 kJ/mol (42%), which missed. In that order CCSD(T), which lacks that Ti case, is off by 6%, 16%, elevenfold, eightfold and 21%. Four more cases have no calculated rate. Nearly all the rates are of silanes and germanes, and none is of Mo, W, Ru, Rh or Ir, nor of an exchange between centres, a silylation, an addition to an oxo or a transfer of O.", "In 47 random cases with a rate, most of them small, a separate search from other random starts gave one over ten times higher in 1 (2%), by 300,000 times, and over ten times lower in 2.", "DFT refines only the potential's lowest saddle for a stage, unless that fails. "], "molecules": {"CoCp(CO)": {"spin": "triplet", "charges_e": ["Co +0.15"], "dipole_D": 1.0, "symmetry_number": 1}, "H2": {"spin": "singlet", "reacting_bonds": ["H–H 0.76 Å, order 1.00"], "dipole_D": 0.0, "symmetry_number": 2}, "CoH2Cp(CO)": {"spin": "singlet", "reacting_bonds": ["Co–H 1.44 Å, order 0.79"], "charges_e": ["Co +0.00"], "dipole_D": 2.06, "symmetry_number": 1}}, "the_parted_bond_in_the_product": "H–H 1.75 Å, order 0.04", "reaction_enthalpy_at_298_K_kJ_mol": {"ωB97M-V": -18.3, "PW6B95-D3(BJ)": -4.8, "PBE0-D3(BJ)": -16.3, "r²SCAN-D4": -67.9, "CCSD(T)": -81.9, "range": "77.1 kJ/mol, 204% of their mean size", "signs": "agree"}, "of_which_zero_point_kJ_mol": 19.8, "reaction_entropy_at_298_K_J_mol_K": -138.4, "ωB97M-V_reaction_free_energy_at_1_bar_kJ_mol": {"100 °C": 33.4, "200 °C": 47.6, "300 °C": 62.0, "400 °C": 76.4}, "paths": [{"whole_spin": "singlet", "tries": 88, "path": "The lowest found. A lower one may exist.", "stages": [{"no_barrier": "On the potential the free reactants can fall together into an intermediate with both the old and the new bonds with no barrier. ωB97X-D3(BJ) single points at 21 places on that approach, from +70 to -29 kJ/mol over those molecules in their lowest spins, show none over 4 kJ/mol, though one between two of them wouldn't show, and that functional and basis tend to bind more than ωB97M-V does."}, {"imaginary_mode_cm-1": "638i", "enthalpy_over_the_free_reactants_at_298_K_kJ_mol": {"ωB97M-V": -14.0, "PW6B95-D3(BJ)": -2.3, "PBE0-D3(BJ)": -13.9, "r²SCAN-D4": -61.5, "CCSD(T)": -78.7, "range": "76.4 kJ/mol, 224% of their mean size", "signs": "agree"}, "of_which_zero_point_kJ_mol": 15.8, "entropy_at_298_K_J_mol_K": -137.6, "parting": ["H–H 1.25 Å, order 0.21"], "forming": ["Co–H 1.46 Å, order 0.67", "Co–H 1.46 Å, order 0.67"], "charge_on_the_first_reactants_atoms_e": 0.03, "structure_Å": "Co 0.00 0.00 0.00; C 1.42 -0.25 1.52; H 1.96 0.57 2.00; C 0.13 -0.74 1.91; H -0.47 -0.38 2.75; C -0.23 -1.81 1.03; H -1.15 -2.39 1.07; C 0.79 -1.93 0.06; H 0.82 -2.63 -0.78; C 1.82 -0.95 0.37; H 2.73 -0.80 -0.20; C 0.09 0.47 -1.68; O 0.14 0.78 -2.78; H -1.37 0.48 0.03; H -0.50 1.33 0.32"}]}, {"whole_spin": "triplet", "tries": 240, "path": "None was found, which doesn't show that the reaction is slow."}], "rates": {"whole_spin": "singlet", "caution": "Some of these results are doubtful; see the notes after them.", "°C": [100, 200, 300, 400], "log10_rate_constant_cm3_per_molecule_and_s": {"ωB97M-V": [-11.7, -12.0, -12.2, -12.3], "PW6B95-D3(BJ)": [-13.4, -13.3, -13.3, -13.2], "PBE0-D3(BJ)": [-11.8, -12.1, -12.3, -12.4], "r²SCAN-D4": [-8.8, -8.8, -8.8, -8.9], "CCSD(T)": [-8.8, -8.8, -8.7, -8.7], "range": [4.6, 4.5, 4.6, 4.5]}, "ωB97M-V_log10_chance_per_collision": [-2.9, -3.3, -3.5, -3.7], "ωB97M-V_limited_at_300_°C_by": "a saddle", "ωB97M-V_tunnelling_factor_at_the_highest_saddle": [1.0, 1.0, 1.0, 1.0], "notes_on_the_results": {"caution": ["The triplet path has no rate, and may lie lower, so the real rate may be far higher than the one given."]}}, "doubts": ["A single product has to lose its energy in collisions, so at a reactor's low pressure the rate can be far lower, or the product may fall apart in another way.", "Some of these results are doubtful; see the notes after them."], "notes_on_the_results": {"doubts": ["CCSD(T) is unsure for CoH2Cp(CO), whose T1 diagnostic is 0.049.", "CCSD(T) is unsure for the singlet saddle, whose T1 diagnostic is 0.046.", "The rate is the singlet path's, which the reactants in their lowest spins can reach only by a change of spin. That crossing wasn't calculated, and can make it far slower.", "Its highest saddle lies below the free reactants in electronic energy, where transition-state theory overstates the rate.", "The triplet path has no rate, and may lie lower, so the real rate may be far higher than the one given."]}, "run_times": ["search over shapes, conformers and spins, with the learned potential OrbMol-v2, 3 runs (2 to 15 atoms): 12 to 86 s each on 4 vCPUs (AMD EPYC, Intel Xeon).", "ωB97X-D3(BJ) relaxations and vibrations, and single points in four functionals, in PySCF, 2 runs (13 to 15 atoms): 773 to 1,400 s each on 8 vCPUs (AMD EPYC).", "ωB97X-D3(BJ) relaxations and vibrations, and single points in four functionals, in PySCF (2 atoms): 8 s on 4 vCPUs (AMD EPYC).", "search for a reaction's path, with the learned potential OrbMol-v2, 3 runs (15 atoms): 209 to 905 s each on 16 vCPUs (AMD EPYC, Intel Xeon).", "ωB97X-D3(BJ) single points along a path, in PySCF (15 atoms): 943 s on 8 vCPUs (AMD EPYC).", "ωB97X-D3(BJ) saddle search and vibrations, and single points in four functionals, in PySCF (15 atoms): 805 s on 8 vCPUs (Intel Xeon).", "CCSD(T) in a triple-zeta basis, and MP2 in that and a quadruple-zeta one, in PySCF, 3 runs (13 to 15 atoms): 2,543 to 19,295 s each on 32 vCPUs (AMD EPYC, Intel Xeon).", "CCSD(T) in a triple-zeta basis, and MP2 in that and a quadruple-zeta one, in PySCF (2 atoms): 4 s on 4 vCPUs (AMD EPYC)."]}